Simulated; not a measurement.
{"material": "R-3m CuGaO₂(01-12) on Pnnm RuP₂(101)", "family": "junctions of semiconductors and insulators", "design": {"substrate": "RuP2", "film": "CuGaO2", "fit": 1}, "method": "One abrupt interface between two stoichiometric slabs in vacuum, at 0 K, with the film strained to the substrate. Indices are on the axes of each space group's standard setting. Each crystal was relaxed beforehand in r²SCAN+rVV10 in VASP. The learned potential PET-MAD ranked its faces and endings, and with D3 chose the arrangement, and but for magnetic metals and some other magnets set the film's thinning and inner displacements and each slab's far face, which DFT holds as they are. r²SCAN+rVV10 in our DFT code (PAW, 480 eV, dipole correction) relaxed up to 6 Å on each side of the interface, and the same atoms of each slab alone, for up to three pairs of endings. The values are those of the pair with the highest work of separation less the cost of its two cuts, which is the potential's less what the bare slabs gain in DFT. Band edges are those of the unstrained bulk crystals in HSE06, plus any spin–orbit shift from r²SCAN in VASP, lined up by the atoms' potentials in each slab's middle, and followed to the interface along any field there.", "check_against_measurements": {"summary": "The valence offsets were compared with published measurements on 103 pairs, whatever face was measured, and the conduction offsets on 40, many of them derived from measured gaps. They were 0.91 and 0.93 eV off (root mean square). Half of the valence offsets were within 0.38 eV, but 19 missed by over 1 eV, and the worst by 3.9 eV. Sorted afterwards, those with a face that is said to be made neutral by a partly filled plane, or with a warning of a field, did no better than predicting no change, and those with a gap of over 6 eV were about 1.2 eV off. The work and the dipole are unchecked. About a fifth of the library was added after this comparison: most of its magnets, ordered alloys and semimetals, every crystal of over 24 atoms, and those with Pr, Nd or a noble gas.", "properties": {"valence offset": {"bar": "missed, with a mean error in a change of 0.92 eV, against a bar of 0.35 and 1.76 for predicting no change", "least_change_taken_as_resolved": "0.95 eV"}, "conduction offset": {"bar": "missed, with a mean error in a change of 0.70 eV, against a bar of 0.35 and 1.42 for predicting no change", "least_change_taken_as_resolved": "0.95 eV"}}}, "known_limit": "Our DFT code often warns that a k-mesh, which is shifted off Γ, lacks the crystal's symmetry. For 107 bulk crystals with that warning, the HSE06 gaps were within 0.1 eV of VASP's. Its effect on the slabs is untested.", "warnings": ["Nothing tests how far the two crystals would react in time, or whether this interface could be grown. Other faces, endings or oxygen contents can give very different values."], "caution": "Some of these results are doubtful; see the notes after them.", "substrate": {"formula": "RuP2", "space_group": "Pnnm", "lattice_lengths_A": [5.105, 5.891, 2.889], "face": "(101)", "cells_in_the_ending": 1, "outer_planes_before_relaxing": "P₂, Ru₂ at 0.4 Å, P₂ at 0.8 Å, P₂ at 2.5 Å", "on_the_relaxed_bare_face": "each element's outermost atom lies at a depth of 0.0 Å for P and 0.4 Å for Ru", "hse06_gap_eV": 1.05, "r2scan_rvv10_gap_without_spin_orbit_coupling_eV": 0.61, "spin_orbit_coupling_included": true, "bare_ionisation_energy_eV": 5.53, "bare_electron_affinity_eV": 4.48}, "film": {"formula": "CuGaO2", "space_group": "R-3m", "lattice_lengths_A": [2.96, 2.96, 17.18], "face": "(01-12)", "cells_in_the_ending": 1, "outer_planes_before_relaxing": "O, CuGa at 0.5 Å, O at 1.1 Å, O at 2.5 Å", "on_the_relaxed_bare_face": "each element's outermost atom lies at a depth of 0.0 Å for O, 0.6 Å for Cu and 0.6 Å for Ga", "note": "The lattice lengths are the unstrained crystal's, and the bare levels the strained film's.", "hse06_gap_eV": 2.44, "r2scan_rvv10_gap_without_spin_orbit_coupling_eV": 1.27, "spin_orbit_coupling_included": true, "bare_ionisation_energy_eV": 6.04, "bare_electron_affinity_eV": 3.6}, "fit": "2 cells of CuGaO₂(01-12) on 1 of RuP₂(101), with [2-1-10] along [10-1], in 34.6 Å² and 126 atoms; the film is strained by −0.9% and −1.4% in the plane and +1.4% along its normal", "values": {"valence_offset_eV": -0.77, "conduction_offset_eV": 0.62, "work_of_separation_J_per_m2": 1.32, "shortest_distance_across_A": 1.78, "interface_dipole_eV": -0.27, "alignment": "straddling (type I), with the lower conduction edge in RuP₂ and the higher valence edge in RuP₂"}, "standard_errors": {}, "definitions": {"valence_offset_eV": "The film's valence edge less the substrate's.", "conduction_offset_eV": "The film's conduction edge less the substrate's.", "work_of_separation_J_per_m2": "The energy to part the interface into two relaxed slabs, with the film still strained.", "shortest_distance_across_A": "The shortest distance between an atom of the substrate and one of the film.", "interface_dipole_eV": "How far joining raises the film's levels against the substrate's, from where a common vacuum level puts them."}, "search": ["the learned potential PET-MAD, with D3's dispersion, relaxed 32 placings, and has a work of separation of 1.23 J/m² for this one", "RuP₂ ends, before relaxing and in one cell of its face, in P₂, Ru₂ at 0.4 Å, P₂ at 0.8 Å, P₂ at 2.5 Å", "CuGaO₂ ends, before relaxing and in one cell of its face, in O, CuGa at 0.5 Å, O at 1.1 Å, O at 2.5 Å"], "other_endings": [], "bonding": "shortest distance across 1.78 Å (O–P, the film's atom first); contacts within 1.17 times their covalent radii and 0.7 Å of both atoms' shortest: O–P 2.9 per nm² at 1.78 Å, O–Ru 2.9 per nm² at 2.25 Å, Cu–P 2.9 per nm² at 2.49 Å, Ga–Ru 2.9 per nm² at 2.74 Å, Cu–Ru 2.9 per nm² at 3.19 Å", "structure": {"cell_A": [[5.865, 0.0, 0.0], [0.0, 5.891, 0.0], [0.0, 0.0, 57.6]], "symbols": "P P Ru Ru P P P P Ru Ru P P P P Ru Ru P P P P Ru Ru P P P P Ru Ru P P P P Ru Ru P P P P Ru Ru P P P P Ru Ru P P P P Ru Ru P P O Cu Ga O O Cu Ga O O Cu Ga O O Cu Ga O O Cu Ga O O Cu Ga O O Cu Ga O O Cu Ga O O Cu Ga O O Cu Ga O O Cu Ga O O Cu Ga O O Cu Ga O O Cu Ga O O Cu Ga O O Cu Ga O O Cu Ga O O Cu Ga O", "substrate_atoms": 54, "positions_from_the_learned_potential_A": [[4.82, 3.72, 7.09], [1.89, 5.12, 7.09], [5.6, 5.83, 7.5], [2.66, 3.01, 7.5], [0.47, 2.19, 7.6], [3.4, 0.76, 7.6], [3.39, 3.68, 9.5], [0.46, 5.16, 9.5], [4.11, 0.01, 9.92], [1.17, 2.94, 9.92], [4.84, 2.2, 10.3], [1.91, 0.75, 10.3], [1.95, 3.69, 11.99], [4.88, 5.15, 11.99], [2.67, 0.0, 12.4], [5.6, 2.95, 12.4], [3.39, 2.2, 12.81], [0.46, 0.74, 12.81], [0.53, 3.69, 14.51], [3.46, 5.15, 14.51], [1.25, 0.0, 14.92], [4.18, 2.95, 14.92], [1.97, 2.2, 15.32], [4.9, 0.74, 15.32], [4.97, 3.69, 17.02], [2.04, 5.15, 17.02], [5.69, 0.0, 17.43], [2.76, 2.95, 17.43], [0.55, 2.2, 17.84], [3.48, 0.74, 17.84], [3.55, 3.69, 19.54], [0.62, 5.15, 19.54], [4.27, 0.0, 19.94], [1.34, 2.95, 19.94], [4.99, 2.2, 20.35], [2.06, 0.74, 20.35], [2.13, 3.69, 22.05], [5.06, 5.15, 22.05], [2.85, 0.0, 22.46], [5.78, 2.95, 22.46], [3.57, 2.2, 22.87], [0.63, 0.74, 22.87], [0.71, 3.7, 24.54], [3.63, 5.15, 24.55], [1.42, 0.01, 24.97], [4.36, 2.96, 24.94], [2.14, 2.23, 25.36], [5.09, 0.72, 25.39], [5.1, 3.72, 27.01], [2.14, 5.15, 27.22], [5.77, 0.03, 27.49], [2.93, 2.91, 27.37], [0.71, 2.3, 27.89], [3.64, 0.77, 27.73], [3.49, 5.13, 50.51], [3.49, 0.99, 49.91], [4.95, 4.14, 49.88], [0.56, 2.8, 49.48], [4.95, 4.43, 47.97], [4.96, 0.3, 47.43], [3.49, 3.22, 47.49], [4.95, 2.05, 46.93], [3.49, 3.75, 45.55], [3.49, 5.5, 45.0], [4.95, 2.56, 45.0], [0.56, 1.36, 44.46], [4.96, 3.03, 43.06], [4.96, 4.78, 42.51], [3.49, 1.83, 42.51], [4.95, 0.64, 41.97], [3.49, 2.3, 40.57], [3.49, 4.06, 40.02], [4.95, 1.11, 40.02], [0.56, 5.81, 39.48], [4.96, 1.58, 38.08], [4.96, 3.33, 37.53], [3.49, 0.39, 37.53], [4.95, 5.09, 36.99], [3.49, 0.86, 35.59], [3.49, 2.61, 35.04], [4.95, 5.56, 35.04], [0.56, 4.36, 34.5], [4.96, 0.19, 33.12], [4.95, 1.94, 32.55], [3.52, 4.86, 32.55], [4.94, 3.68, 32.02], [3.47, 5.5, 30.63], [3.51, 1.41, 30.11], [4.93, 4.57, 29.65], [0.56, 3.01, 29.5], [0.56, 5.13, 50.51], [0.56, 0.99, 49.91], [2.02, 4.14, 49.88], [3.49, 2.8, 49.48], [2.02, 4.43, 47.97], [2.02, 0.3, 47.43], [0.55, 3.22, 47.49], [2.02, 2.05, 46.93], [0.56, 3.75, 45.55], [0.56, 5.5, 45.0], [2.02, 2.56, 45.0], [3.49, 1.36, 44.46], [2.02, 3.03, 43.06], [2.02, 4.78, 42.51], [0.56, 1.83, 42.51], [2.02, 0.64, 41.97], [0.56, 2.3, 40.57], [0.56, 4.06, 40.02], [2.02, 1.11, 40.02], [3.49, 5.81, 39.48], [2.02, 1.58, 38.08], [2.02, 3.33, 37.53], [0.56, 0.39, 37.53], [2.02, 5.09, 36.99], [0.56, 0.86, 35.59], [0.56, 2.61, 35.04], [2.02, 5.56, 35.04], [3.49, 4.37, 34.5], [2.02, 0.14, 33.1], [2.03, 1.89, 32.54], [0.52, 4.81, 32.58], [2.03, 3.66, 32.01], [0.58, 5.37, 30.66], [0.52, 1.3, 30.31], [2.03, 4.21, 30.16], [3.49, 3.21, 29.52]], "relaxed_positions_A": [[4.82, 3.72, 7.09], [1.89, 5.12, 7.09], [5.6, 5.83, 7.5], [2.66, 3.01, 7.5], [0.47, 2.19, 7.6], [3.4, 0.76, 7.6], [3.39, 3.68, 9.5], [0.46, 5.16, 9.5], [4.11, 0.01, 9.92], [1.17, 2.94, 9.92], [4.84, 2.2, 10.3], [1.91, 0.75, 10.3], [1.95, 3.69, 11.99], [4.88, 5.15, 11.99], [2.67, 0.0, 12.4], [5.6, 2.95, 12.4], [3.39, 2.2, 12.81], [0.46, 0.74, 12.81], [0.53, 3.69, 14.51], [3.46, 5.15, 14.51], [1.25, 0.0, 14.92], [4.18, 2.95, 14.92], [1.97, 2.2, 15.32], [4.9, 0.74, 15.32], [4.97, 3.69, 17.02], [2.04, 5.15, 17.02], [5.69, 0.0, 17.43], [2.76, 2.95, 17.43], [0.55, 2.2, 17.84], [3.48, 0.74, 17.84], [3.55, 3.69, 19.54], [0.62, 5.15, 19.54], [4.27, 0.0, 19.94], [1.34, 2.95, 19.94], [4.99, 2.2, 20.35], [2.06, 0.74, 20.35], [2.13, 3.69, 22.05], [5.06, 5.15, 22.05], [2.85, 0.0, 22.46], [5.78, 2.95, 22.46], [3.57, 2.2, 22.87], [0.63, 0.74, 22.87], [0.71, 3.7, 24.55], [3.64, 5.15, 24.55], [1.44, 0.01, 24.99], [4.36, 2.96, 24.95], [2.14, 2.21, 25.37], [5.09, 0.75, 25.37], [5.1, 3.72, 27.02], [2.11, 5.12, 27.24], [5.75, 0.02, 27.5], [2.93, 2.89, 27.39], [0.7, 2.29, 27.91], [3.64, 0.75, 27.74], [3.44, 5.16, 50.53], [3.44, 1.02, 49.93], [4.91, 4.17, 49.9], [0.51, 2.83, 49.5], [4.91, 4.46, 47.99], [4.91, 0.33, 47.45], [3.44, 3.25, 47.51], [4.91, 2.08, 46.95], [3.44, 3.78, 45.57], [3.44, 5.53, 45.02], [4.91, 2.59, 45.02], [0.51, 1.39, 44.47], [4.91, 3.06, 43.08], [4.91, 4.81, 42.53], [3.44, 1.86, 42.53], [4.91, 0.67, 41.99], [3.44, 2.33, 40.59], [3.44, 4.09, 40.04], [4.91, 1.14, 40.04], [0.51, 5.84, 39.5], [4.91, 1.61, 38.1], [4.91, 3.36, 37.55], [3.44, 0.42, 37.55], [4.91, 5.12, 37.01], [3.44, 0.89, 35.61], [3.44, 2.64, 35.06], [4.91, 5.59, 35.06], [0.51, 4.39, 34.52], [4.91, 0.22, 33.14], [4.9, 1.97, 32.57], [3.47, 4.89, 32.57], [4.89, 3.72, 32.03], [3.41, 5.54, 30.66], [3.42, 1.44, 30.12], [4.88, 4.57, 29.72], [0.53, 3.01, 29.52], [0.51, 5.16, 50.53], [0.51, 1.02, 49.93], [1.97, 4.17, 49.9], [3.44, 2.83, 49.5], [1.97, 4.46, 47.99], [1.97, 0.33, 47.45], [0.51, 3.25, 47.51], [1.97, 2.08, 46.95], [0.51, 3.78, 45.57], [0.51, 5.53, 45.02], [1.97, 2.59, 45.02], [3.44, 1.39, 44.47], [1.97, 3.06, 43.08], [1.97, 4.81, 42.53], [0.51, 1.86, 42.53], [1.97, 0.67, 41.99], [0.51, 2.33, 40.59], [0.51, 4.09, 40.04], [1.97, 1.14, 40.04], [3.44, 5.84, 39.5], [1.97, 1.61, 38.1], [1.97, 3.36, 37.55], [0.51, 0.42, 37.55], [1.97, 5.12, 37.01], [0.51, 0.89, 35.61], [0.51, 2.64, 35.06], [1.97, 5.59, 35.06], [3.44, 4.39, 34.52], [1.97, 0.18, 33.13], [1.98, 1.93, 32.57], [0.47, 4.84, 32.6], [1.98, 3.69, 32.04], [0.52, 5.39, 30.7], [0.5, 1.32, 30.35], [1.97, 4.24, 30.18], [3.43, 3.24, 29.55]], "largest_force_eV_per_A": 0.058}, "notes_on_the_results": {"warnings": ["The slab of RuP₂ carries a field, by which its levels are put 0.17 eV lower at the interface than in its middle. The values are less sure for that.", "Alone, the slab of RuP₂ has states deep in its gap, as a face that isn't fully reconstructed does. Its bare levels, the dipole and the work may therefore be far from a real surface's, and so may the line-up where the crystals hardly bond.", "The joined cell has next to no gap in r²SCAN, so the offsets depend on how the states there are filled."]}, "run_times": ["structure search with the learned potential PET-MAD and D3 (126 atoms): 232 s on 16 vCPUs (AMD EPYC).", "r²SCAN+rVV10 potentials and edges of a bulk crystal in our DFT code, 2 runs (4 to 6 atoms): 4 to 6 s each on 16 vCPUs (AMD EPYC).", "HSE06 band edges of a bulk crystal in our DFT code, 2 runs (4 to 6 atoms): 5 to 13 s each on 16 vCPUs (AMD EPYC, Intel Xeon).", "r²SCAN+rVV10 relaxation of a slab in our DFT code, 3 runs (54 to 126 atoms): 101 to 1,070 s each on 16 vCPUs (AMD EPYC, Intel Xeon).", "r²SCAN+rVV10 single point of a slab in our DFT code, 3 runs (54 to 126 atoms): 37 to 188 s each on 16 vCPUs (AMD EPYC, Intel Xeon)."]}